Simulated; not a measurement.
{"formula": "CaY2Sn2", "space_group": "P4/mbm", "property": "orbital make-up of the electronic states", "method": {"name": "r²SCAN, with Löwdin's projections of the states", "program": "our DFT code", "known_error": "In our tests on 61 crystals, our DFT code and VASP agreed within 0.05 eV on a centre and 1 point on a share nine times in ten, but another choice of orbitals often changes a share by 10 to 60% of itself, and typically moves a centre by 0.1 eV, or by 0.3 for an early metal's d and 0.7 for a metal's p."}, "notes": ["Our DFT code projects the states on free atoms' orbitals, made orthogonal by Löwdin's method, and our own script averages over energy, so counts and shares are approximate.", "A shell's centre is the mean energy of the middle 80% of its filled states, over all its element's atoms, and its marks are the means around their 10% and 90% points. Its count includes its share of the bonds, so a formally empty shell has one too.", "Energies are from the Fermi level, and states are counted down to −17 eV. A shell may have gaps between its marks, so its centre is a mean and needn't be a level. Weight in a distant band can pull a mark far out, and the centre too.", "Densities of states are of both spins, and are converged to about 5%, except beside narrow peaks and in dips. Those at the Fermi level are averaged over about 0.1 eV, so beside a steep edge they take in its tail.", "The rest of the states lies in shells that aren't named, such as most elements' outer s, or in no orbital, as between the atoms. Most metals' empty p shells aren't projected on, so their neighbours' counts and shares take in part of that weight.", "The empty d shell of Ca is projected on for the shares, and not for the counts.", "The d shells of Ca and Y are wide enough to take in part of the neighbours' states, so their weight in the filled states and at the Fermi level can be too high.", "These states are calculated without spin–orbit coupling, which would split Sn 5p."], "structure": {"cell": {"a": 8.029, "c": 4.497}, "sites": [["Y", "4g", 0.1747, 0.6747, 0], ["Ca", "2b", 0, 0, 0.5], ["Sn", "4h", 0.3738, 0.8738, 0.5]], "relaxed_in": "r²SCAN", "starting_structure": "a guess, made by putting other elements into a structure that a learned potential had relaxed, and scaling its cell"}, "values": {"filled_shells": {"Y 4d": {"electrons_per_atom": 2.1, "centre_eV": -1.6, "lower_mark_eV": -5.6, "upper_mark_eV": -0.3}, "Sn 5s": {"electrons_per_atom": 1.4, "centre_eV": -7.6, "lower_mark_eV": -8.9, "upper_mark_eV": -5.2}, "Sn 5p": {"electrons_per_atom": 3.3, "centre_eV": -2.26, "lower_mark_eV": -4.4, "upper_mark_eV": -0.9}}, "states_at_the_fermi_level_per_eV_per_atom": 0.39, "mean_states_per_eV_per_atom_in_ranges_from_the_fermi_level": {"−1.5 to 0 eV": 0.6, "−0.3 to 0 eV": 0.41, "0 to 0.3 eV": 0.52, "0 to 1.5 eV": 0.74}, "shares_at_the_fermi_level_percent": {"Y 4d": 58, "Sn 5p": 18, "Ca 3d": 13, "Sn 5s": 1, "the rest": 11}, "states_at_the_fermi_level_per_eV_per_atom_of_its_element": {"Y 4d": 0.57, "Ca 3d": 0.25, "Sn 5s": 0.009, "Sn 5p": 0.17}}, "ground_state": {"method": "r²SCAN", "program": "our DFT code", "energy_above_hull_meV_per_atom": 87, "magnetic_order": "none"}, "notes_on_the_results": {"notes": ["Within 1.5 eV of the Fermi level the density of states, per eV and atom and averaged over about 0.1 eV, is highest (1.09) at −0.45 eV. It stays above half of that from −0.62 to −0.28 eV. Within 1.5 eV of the Fermi level it is lowest (0.37) at −0.70 eV."]}, "run_times": {"this_property": ["Our DFT code, r²SCAN single point with density of states, 2 runs (10 atoms, 200 k-points, 960-point k-mesh for the density of states): 21 to 23 s each on 16 vCPUs (AMD EPYC).", "Of these, the runs added for the analysis of the shells (methods run: r²SCAN) used 6.1 vCPU-minutes.", "Of these, the runs added for the analysis of the Fermi level (methods run: r²SCAN) used 5.6 vCPU-minutes.", "A calculation may also rest on runs that weren't added for it."]}}